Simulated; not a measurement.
{"formula": "Sr2Cu3Si5", "space_group": "Ibam", "property": "Bader charges", "method": {"name": "r²SCAN, with Bader's analysis of the density", "program": "our DFT code", "known_error": "In our tests on over 100 crystals, our DFT code's and VASP's mean charges of an element differed by 0.01 e in the median, and by about 0.3 e at most, in perchlorates, where our DFT code's match a calculation with all the electrons."}, "notes": ["Sites are numbered by element in the order of the structure's list, and are given only where an element's atoms differ by 0.05 e or more.", "A Bader charge is not an oxidation state: in a salt it's usually smaller, and in an alloy it also counts how the atoms share the space.", "Our own script averages the atoms' charges, and gives any maximum of the density on a bond between two like atoms of a non-metal or metalloid to those atoms.", "Electrons between the atoms, as in an electride, count as an atom's unless the density has a maximum there."], "structure": {"cell": {"a": 10.177, "b": 11.729, "c": 5.836}, "sites": [["Sr", "8j", 0.2459, 0.3756, 0], ["Cu", "4a", 0, 0, 0.25], ["Cu", "8j", 0.1232, 0.6295, 0], ["Si", "4b", 0.5, 0, 0.25], ["Si", "8g", 0, 0.2435, 0.25], ["Si", "8j", 0.1346, 0.1214, 0]], "relaxed_in": "r²SCAN", "starting_structure": "a guess, made by putting other elements into a known structure and scaling its cell"}, "values": {"mean_charges_e": {"Sr": 1.35, "Cu": -0.36, "Si": -0.32}, "charges_of_unlike_sites_e": {"Cu1": -0.19, "Cu2": -0.44, "Si1": -0.24, "Si2": -0.22, "Si3": -0.48}, "mean_basin_volumes_Å3": {"Sr": 17.0, "Cu": 15.5, "Si": 18.7}}, "ground_state": {"method": "r²SCAN", "program": "our DFT code", "energy_above_hull_meV_per_atom": 50, "magnetic_order": "none"}, "notes_on_the_results": {"notes": ["The remaining notes are on the crystal's structure and ground state.", "The crystal's relaxation began in space group C2/c with 20 atoms in the primitive cell, and ended within 0.03 Å of the higher symmetry of space group Ibam."]}, "run_times": {"this_property": ["Our DFT code, r²SCAN single point with Bader charges (20 atoms, 288 k-points): 30 s on 16 vCPUs (AMD EPYC)."]}}